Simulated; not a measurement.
{"formula": "Ra3SrTe4", "space_group": "Cmmm", "property": "band gap", "method": {"name": "HSE06, without phonons or spin–orbit coupling, but for the values that name the coupling", "program": "dft", "known_error": "In our tests on 150 semiconductors to which it gave 1 to 4 eV, HSE06 missed the measured gap by 0.3 eV on average, and was up to about 1 eV too narrow in ionic ones."}, "notes": ["The change that spin–orbit coupling makes to the gap is from HSE06 made self-consistent with it.", "In our tests on 16 gaps under 4 eV, HSE06 with the coupling was 0.2 eV narrower than measured on average, and it can be 1 eV narrower in an ionic crystal.", "Coordinates of k are in the reciprocal axes of the conventional cell.", "The remaining notes are on the crystal's structure and ground state.", "Nearly all the compounds of Ra from which the hull is built are copies of like elements' compounds, so a missing competing phase is likelier than usual."], "structure": {"cell": {"a": 10.027, "b": 14.169, "c": 5.008}, "sites": [["Ra", "2a", 0, 0, 0], ["Ra", "4f", 0.25, 0.25, 0.5], ["Sr", "2b", 0.5, 0, 0], ["Te", "4h", 0.2631, 0, 0.5], ["Te", "4i", 0, 0.257, 0]], "relaxed_in": "r²SCAN+rVV10", "starting_structure": "a guess, made by putting other elements into another crystal's structure, with its cell estimated from like compounds, by learned potentials and a fit to DFT's volumes"}, "values": {"band_gap_eV": 2.48, "gap_type": "indirect, but nearly direct", "valence_top_at": "Γ", "conduction_bottom_at": "zone-boundary point k = (0, 1, 0.5)", "least_direct_gap_eV": 2.5, "least_direct_gap_at": "Γ", "band_gap_with_spin_orbit_eV": 2.16, "least_direct_gap_with_spin_orbit_eV": 2.17}, "ground_state": {"method": "r²SCAN+rVV10", "program": "dft", "energy_above_hull_meV_per_atom": 22, "band_gap_eV": 2.09, "band_gap_with_spin_orbit_eV": 1.8, "magnetic_order": "none"}, "run_times": {"this_property": ["HSE06 single point with band energies (8 atoms, 45 k-points, bands at 3 k-points): 19 s on 32 vCPUs (AMD EPYC).", "HSE06 single point with band energies (8 atoms, 12 k-points, bands at 1 k-point): 13 s on 16 vCPUs (Intel Xeon).", "HSE06+SOC single point with band energies (8 atoms, 12 k-points, bands at 1 k-point): 3.6 min on 32 vCPUs (AMD EPYC).", "Together these used 2.1 vCPU-hours."]}}